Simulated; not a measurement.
{"formula": "Sc2MoC2", "space_group": "C2/c", "property": "Bader charges", "method": {"name": "r²SCAN, with Bader's analysis of the density", "program": "our DFT code", "known_error": "In our tests on over 100 crystals, our DFT code's and VASP's mean charges of an element differed by 0.01 e in the median, and by about 0.3 e at most, in perchlorates, where our DFT code's match a calculation with all the electrons."}, "notes": ["A Bader charge is not an oxidation state: in a salt it's usually smaller, and in an alloy it also counts how the atoms share the space.", "Our own script averages the atoms' charges, and gives any maximum of the density on a bond between two like atoms of a non-metal or metalloid to those atoms.", "Electrons between the atoms, as in an electride, count as an atom's unless the density has a maximum there."], "structure": {"cell": {"a": 5.475, "b": 9.779, "c": 5.49, "beta": 107.06}, "sites": [["Sc", "4e", 0, 0.0828, 0.25], ["Sc", "4e", 0, 0.7605, 0.25], ["Mo", "4e", 0, 0.4521, 0.25], ["C", "8f", 0.2301, 0.4173, -0.001]], "relaxed_in": "r²SCAN", "starting_structure": "a guess, made by putting other elements into another crystal's structure, and relaxing or resizing it with learned potentials"}, "values": {"mean_charges_e": {"Sc": 1.57, "Mo": 0.6, "C": -1.87}, "mean_basin_volumes_Å3": {"Sc": 11.1, "Mo": 19.6, "C": 14.2}}, "ground_state": {"method": "r²SCAN", "program": "our DFT code", "energy_above_hull_meV_per_atom": 0, "magnetic_order": "none"}, "run_times": {"this_property": ["Our DFT code, r²SCAN single point with Bader charges (10 atoms, 648 k-points): 13 s on 16 vCPUs (AMD EPYC)."]}}